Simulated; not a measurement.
{"formula": "Mg11Au4In9", "space_group": "Cmmm", "property": "orbital make-up of the electronic states", "method": {"name": "r²SCAN, with Löwdin's projections of the states", "program": "our DFT code", "known_error": "In our tests on 61 crystals, our DFT code and VASP agreed within 0.05 eV on a centre and 1 point on a share nine times in ten, but another choice of orbitals often changes a share by 10 to 60% of itself, and typically moves a centre by 0.1 eV, or by 0.3 for an early metal's d and 0.7 for a metal's p."}, "notes": ["Our DFT code projects the states on free atoms' orbitals, made orthogonal by Löwdin's method, and our own script averages over energy, so counts and shares are approximate.", "A shell's centre is the mean energy of the middle 80% of its filled states, over all its element's atoms, and its marks are the means around their 10% and 90% points. Its count includes its share of the bonds, so a formally empty shell has one too.", "Energies are from the Fermi level, and states are counted down to −12 eV, or −17 for In 5s and In 5p. A shell may have gaps between its marks, so its centre is a mean and needn't be a level. Weight in a distant band can pull a mark far out, and the centre too.", "Densities of states are of both spins, and are converged to about 5%, except beside narrow peaks and in dips. Those at the Fermi level are averaged over about 0.1 eV, so beside a steep edge they take in its tail.", "The rest of the states lies in shells that aren't named, such as most elements' outer s, or in no orbital, as between the atoms. Most metals' empty p shells aren't projected on, so their neighbours' counts and shares take in part of that weight.", "These states are calculated without spin–orbit coupling, which would split Au 5d and In 5p."], "structure": {"cell": {"a": 13.983, "b": 20.941, "c": 3.484}, "sites": [["Mg", "2a", 0, 0, 0], ["Mg", "4g", 0.3113, 0, 0], ["Mg", "4i", 0, 0.1553, 0], ["Mg", "4i", 0, 0.3743, 0], ["Mg", "8p", 0.2392, 0.174, 0], ["Au", "8q", 0.1524, 0.3982, 0.5], ["In", "2c", 0.5, 0, 0.5], ["In", "8q", 0.1075, 0.2596, 0.5], ["In", "8q", 0.142, 0.0736, 0.5]], "relaxed_in": "r²SCAN", "starting_structure": "a guess, made by putting other elements into another crystal's structure, and relaxing or resizing it with learned potentials"}, "values": {"filled_shells": {"Au 5d": {"electrons_per_atom": 9.7, "centre_eV": -5.34, "lower_mark_eV": -6.0, "upper_mark_eV": -4.4}, "In 5s": {"electrons_per_atom": 1.5, "centre_eV": -5.54, "lower_mark_eV": -8.4, "upper_mark_eV": -1.4}, "In 5p": {"electrons_per_atom": 2.8, "centre_eV": -3.07, "lower_mark_eV": -6.8, "upper_mark_eV": -0.6}}, "states_at_the_fermi_level_per_eV_per_atom": 0.35, "mean_states_per_eV_per_atom_in_ranges_from_the_fermi_level": {"−1.5 to 0 eV": 0.33, "−0.3 to 0 eV": 0.34, "0 to 0.3 eV": 0.35, "0 to 1.5 eV": 0.34}, "shares_at_the_fermi_level_percent": {"In 5p": 51, "In 5s": 12, "Au 5d": 2, "the rest": 35}, "states_at_the_fermi_level_per_eV_per_atom_of_its_element": {"Au 5d": 0.05, "In 5s": 0.11, "In 5p": 0.47}}, "ground_state": {"method": "r²SCAN", "program": "our DFT code", "energy_above_hull_meV_per_atom": 8, "magnetic_order": "none"}, "notes_on_the_results": {"notes": ["Within 1.5 eV of the Fermi level the density of states, per eV and atom and averaged over about 0.1 eV, is highest (0.37) at the upper end of that range. Within 1.5 eV of the Fermi level it is lowest (0.30) at +0.70 eV."]}, "run_times": {"this_property": ["Our DFT code, r²SCAN single point with density of states (24 atoms, 90 k-points, 684-point k-mesh for the density of states): 2.3 min on 16 vCPUs (Intel Xeon)."]}}